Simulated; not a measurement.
{"formula": "FrAuSn2", "space_group": "Cmcm", "property": "Bader charges", "method": {"name": "r²SCAN, with Bader's analysis of the density", "program": "our DFT code", "known_error": "In our tests on over 100 crystals, our DFT code's and VASP's mean charges of an element differed by 0.01 e in the median, and by about 0.3 e at most, in perchlorates, where our DFT code's match a calculation with all the electrons."}, "notes": ["A Bader charge is not an oxidation state: in a salt it's usually smaller, and in an alloy it also counts how the atoms share the space.", "Our own script averages the atoms' charges, and gives any maximum of the density on a bond between two like atoms of a non-metal or metalloid to those atoms.", "Electrons between the atoms, as in an electride, count as an atom's unless the density has a maximum there.", "The values leave out spin–orbit coupling.", "The remaining notes are on the crystal's structure and ground state.", "Nearly all the compounds of Fr from which the hull is built are copies of like elements' compounds, so a missing competing phase is likelier than usual."], "structure": {"cell": {"a": 4.457, "b": 15.31, "c": 8.032}, "sites": [["Fr", "4c", 0, 0.0366, 0.25], ["Au", "4c", 0, 0.7705, 0.25], ["Sn", "8f", 0, 0.323, 0.0552]], "relaxed_in": "r²SCAN", "starting_structure": "a guess, made by putting other elements into another crystal's structure, with its cell estimated from like compounds, by learned potentials and a fit to DFT's volumes"}, "values": {"mean_charges_e": {"Fr": 0.7, "Au": -0.97, "Sn": 0.13}, "mean_basin_volumes_Å3": {"Fr": 43.1, "Au": 28.9, "Sn": 32.5}}, "ground_state": {"method": "r²SCAN", "program": "our DFT code", "energy_above_hull_meV_per_atom": 0, "magnetic_order": "none"}, "run_times": {"this_property": ["Our DFT code, r²SCAN single point with Bader charges (8 atoms, 400 k-points): 59 s on 4 vCPUs (Intel Xeon)."]}}